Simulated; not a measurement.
{"material": "amorphous Si₅₇La₂₃Ta₂₀ oxide", "family": "silicate, aluminate and oxynitride glasses", "design": {"Al": 0, "Mg": 0, "Sr": 0, "La": 23, "Y": 0, "Sc": 0, "Ta": 20, "Ti": 0, "nitrogen": 0}, "nominal_atomic_percent": {"Si": 19.09, "La": 7.71, "Ta": 6.7, "O": 66.5}, "method": "One small cell of this glass, which a learned potential quenched from the melt. r²SCAN in the DFT code relaxed the atoms without spin, in a cell whose volume the potential had set, and HSE06 was run on the result. A gap lies between a cell's highest filled and lowest empty levels at Γ, so tail and defect states count. The formation energy is from the elements' crystals and O₂ and N₂ molecules, with no correction. The quench is many orders of magnitude faster than any real melt's, and the glass has no hydrogen or pores, so a deposited film may be denser or lighter. This composition may crystallise or unmix when it is really melted.", "check_against_measurements": "None of these values has been checked against measurements.", "atoms_in_the_cell": {"La": 5, "O": 52, "Si": 16, "Ta": 5}, "shows_crystalline_order": false, "formation_energy_ev_per_atom": -3.068, "r2scan_gap_ev": 4.043, "hse06_gap_ev": 5.159, "relaxation": {"converged": true, "steps": 8, "energy_change_ev": -0.222, "largest_force_left_ev_per_angstrom": 0.062}, "structure_from_the_learned_potential": {"cubic_cell_side_angstrom": 10.534, "positions_angstrom": {"La": [[4.805, 7.668, 0.273], [0.111, 5.706, 7.714], [6.408, 8.846, 4.27], [9.489, 7.444, 2.995], [6.641, 4.663, 9.268]], "O": [[9.584, 4.318, 3.302], [0.813, 6.08, 3.907], [0.459, 0.615, 5.518], [7.314, 6.813, 2.845], [1.618, 6.568, 6.349], [6.76, 7.447, 9.634], [0.979, 8.575, 4.611], [5.089, 4.424, 7.714], [0.931, 3.59, 4.904], [8.552, 1.847, 3.294], [0.73, 4.216, 9.515], [1.356, 0.435, 10.439], [8.016, 1.76, 7.831], [8.497, 9.651, 9.152], [3.951, 4.885, 5.317], [3.154, 7.147, 4.201], [1.76, 1.189, 7.949], [4.698, 1.155, 1.231], [8.496, 4.393, 7.847], [2.272, 2.847, 0.189], [4.833, 0.498, 3.83], [0.501, 6.154, 1.074], [6.34, 5.29, 0.925], [8.481, 9.656, 3.153], [5.048, 2.568, 5.742], [2.811, 1.478, 5.001], [10.433, 2.844, 7.285], [4.064, 1.268, 9.129], [3.288, 5.762, 0.221], [9.07, 7.156, 5.31], [0.905, 7.265, 9.233], [1.596, 4.108, 2.374], [7.489, 9.115, 6.203], [2.769, 3.316, 6.979], [8.442, 3.17, 5.495], [2.143, 9.5, 6.758], [10.102, 9.077, 6.792], [6.437, 2.344, 10.031], [0.028, 0.455, 2.221], [7.071, 4.121, 3.313], [8.199, 0.661, 1.006], [2.601, 10.434, 2.23], [5.536, 7.06, 5.255], [4.951, 5.702, 3.041], [9.712, 1.841, 9.831], [8.691, 7.353, 7.947], [3.758, 8.99, 9.1], [4.931, 9.149, 2.115], [6.19, 10.465, 9.88], [9.197, 7.644, 0.091], [0.828, 8.704, 1.152], [4.558, 0.099, 6.484]], "Si": [[8.782, 2.982, 7.088], [8.209, 8.068, 9.361], [4.221, 0.053, 2.324], [8.757, 8.204, 6.491], [0.644, 4.474, 3.599], [0.316, 7.492, 0.136], [1.222, 10.31, 1.363], [8.377, 3.341, 3.875], [0.78, 9.608, 5.903], [8.934, 0.517, 2.432], [4.256, 3.826, 6.498], [4.365, 1.184, 5.263], [1.703, 7.097, 4.865], [6.482, 5.44, 2.517], [4.444, 6.176, 4.519], [5.254, 1.208, 10.233]], "Ta": [[0.997, 2.125, 9.488], [1.415, 2.206, 6.102], [3.355, 10.356, 7.98], [1.832, 4.72, 0.548], [7.963, 0.872, 9.634]]}}, "structure_relaxed_by_dft": {"cubic_cell_side_angstrom": 10.534, "positions_angstrom": {"La": [[4.787, 7.631, 0.312], [0.125, 5.795, 7.736], [6.425, 8.881, 4.373], [9.479, 7.478, 3.047], [6.606, 4.669, 9.201]], "O": [[9.579, 4.328, 3.292], [0.775, 6.063, 3.978], [0.4, 0.561, 5.589], [7.345, 6.815, 2.79], [1.692, 6.529, 6.359], [6.732, 7.475, 9.697], [0.984, 8.545, 4.665], [5.08, 4.364, 7.638], [0.901, 3.491, 4.84], [8.533, 1.868, 3.277], [0.781, 4.25, 9.473], [1.3, 0.457, 10.427], [8.035, 1.761, 7.844], [8.486, 9.67, 9.169], [3.99, 4.862, 5.213], [3.157, 7.14, 4.162], [1.779, 1.203, 7.967], [4.701, 1.133, 1.205], [8.508, 4.398, 7.864], [2.2, 2.835, 0.248], [4.813, 0.465, 3.811], [0.519, 6.175, 1.068], [6.375, 5.246, 0.891], [8.488, 9.685, 3.166], [5.011, 2.517, 5.675], [2.767, 1.3, 5.108], [10.44, 2.825, 7.311], [4.101, 1.298, 9.097], [3.328, 5.667, 0.196], [8.91, 7.263, 5.286], [0.962, 7.299, 9.254], [1.629, 4.175, 2.397], [7.478, 9.236, 6.318], [2.751, 3.314, 6.85], [8.47, 3.191, 5.506], [2.152, 9.476, 6.82], [10.128, 8.974, 6.857], [6.455, 2.342, 10.037], [0.048, 0.475, 2.265], [7.061, 4.146, 3.34], [8.264, 0.646, 0.987], [2.607, 10.416, 2.191], [5.546, 7.054, 5.229], [4.97, 5.775, 2.958], [9.7, 1.952, 9.86], [8.612, 7.351, 7.964], [3.792, 9.039, 9.109], [4.927, 9.126, 2.083], [6.208, 10.467, 9.869], [9.207, 7.638, 0.06], [0.813, 8.733, 1.145], [4.628, 0.028, 6.462]], "Si": [[8.789, 2.996, 7.107], [8.178, 8.085, 9.385], [4.225, 0.026, 2.291], [8.699, 8.257, 6.536], [0.634, 4.475, 3.602], [0.323, 7.514, 0.137], [1.208, 10.334, 1.359], [8.371, 3.358, 3.882], [0.784, 9.568, 5.969], [8.951, 0.529, 2.446], [4.251, 3.805, 6.406], [4.348, 1.113, 5.255], [1.73, 7.076, 4.887], [6.504, 5.449, 2.477], [4.467, 6.193, 4.456], [5.266, 1.208, 10.216]], "Ta": [[0.961, 2.155, 9.481], [1.377, 2.171, 6.097], [3.402, 10.373, 7.973], [1.831, 4.717, 0.547], [7.953, 0.894, 9.641]]}}, "run_times": ["a learned potential's quench at 7 K/ps in LAMMPS, 4 melts to a run, 4 runs (400 to 403 atoms): 2,841 to 3,022 s each on 4 vCPUs (Intel Xeon).", "a learned potential's quench of 6 small cells in LAMMPS (81 atoms): 307 s on 4 vCPUs (AMD EPYC).", "r²SCAN relaxation, 6 runs (78 to 83 atoms): 47 to 136 s each on 16 vCPUs (AMD EPYC, Intel Xeon).", "r²SCAN single point, 6 runs (78 to 83 atoms): 6 to 12 s each on 16 vCPUs (AMD EPYC).", "HSE06 single point, 6 runs (78 to 83 atoms): 15 to 28 s each on 16 vCPUs (AMD EPYC, Intel Xeon)."]}